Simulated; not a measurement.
{"formula": "ScTa6Cl18", "space_group": "R-3", "property": "a calculation that gave no result", "of": {"calculation": "magnetocrystalline anisotropy", "settings": {"functional": "r2SCAN", "self-consistent": false}}, "method": {"name": "magnetocrystalline anisotropy, for the crystal as relaxed in r²SCAN", "program": "dft"}, "notes": ["The remaining notes are on the crystal's structure and ground state.", "r²SCAN can choose the wrong magnetic order, or give one to a crystal that really has none."], "caution": "The crystal's structure or ground state is in some doubt; see the notes after the results.", "structure": {"cell": {"a": 9.303, "c": 25.008}, "sites": [["Sc", "3a", 0, 0, 0], ["Ta", "18f", 0.0471, 0.1994, 0.5476], ["Cl", "18f", 0.0173, 0.2292, 0.9422], ["Cl", "18f", 0.0479, 0.2525, 0.1677], ["Cl", "18f", 0.0547, 0.2344, 0.3888]], "relaxed_in": "r²SCAN", "starting_structure": "a guess, made by putting other elements into another crystal's structure, and relaxing or resizing it with learned potentials"}, "ground_state": {"method": "r²SCAN", "program": "dft", "energy_above_hull_meV_per_atom": 0, "magnetic_order": "ferromagnetic", "kind_of_order_is_decided_in_this_method": false}, "notes_on_the_results": {"notes": ["The anisotropy is not settled, since in r²SCAN the moments shrink to 0.06 μB or less, from 0.06 in the ground state.", "The remaining notes are on the crystal's structure and ground state.", "In r²SCAN, a gap as narrow as this crystal's is often half the real one, or less."]}, "run_times": {"this_calculation": ["r²SCAN single point with force-theorem magnetic anisotropy, stopped by an error (25 atoms, 3×3×3 k-mesh, spin-polarised): 67 s on 16 vCPUs (Intel Xeon).", "r²SCAN single point (25 atoms, 3×3×3 k-mesh, spin-polarised): 26 s on 16 vCPUs (Intel Xeon).", "Together these used 25 vCPU-minutes."]}}